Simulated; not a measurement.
{"property": "local vibrational modes of a defect", "host": "bixbyite In₂O₃", "formula": "In2O3", "defect": "an interstitial F", "symbol": "F_i", "charge": "0", "space_group_of_the_host": "Ia-3", "series": ["Local modes of an interstitial atom in bixbyite In₂O₃", "Local modes of F_i in bixbyite In₂O₃, by charge", "Local modes of F_i(0) across hosts"], "method": "Every value is calculated by DFT, and not measured, in the plane-wave PAW program VASP 6.6.1, and is in the meta-GGA r²SCAN unless it's under another method's name. The cell has 80 sites, on the lattice of r²SCAN in our DFT code, with one mean-value k-point, a cutoff of 500 eV and the PAW files F_GW_new, In_d and O_GW_new. Each run began with a rough one in PBEsol. The form and spin that it starts from were the lowest at this charge in HSE06, in a search of many sites, shapes and spins in our DFT code, on an earlier build, in which this charge is stable for some Fermi levels. That leaves out states whose carrier spreads into the host's bands. Such a search misses a lower form in about 4% of cases. r²SCAN relaxed that start, and moved the light atom (F#1) by ±0.02 Å along three axes. The other force constants began as the perfect supercell's in r²SCAN, with guessed springs for new bonds. Those that a local mode needs were then calculated, by further moves along it, until at least 95% of it lay along calculated moves. That analysis is by our own code. To compare methods, the screened hybrid HSE06 and the GGAs PBEsol and RPBE were each set to relax the defect in that cell, and to move it there along the highest of those modes, up to three (only the highest of a degenerate set), allowing for a small change in their shape. All keep that one lattice. Each method's own would change its values. There is no dispersion term, spin–orbit coupling, temperature or zero-point expansion of the lattice.", "lab_check": "For modes of heavier atoms, r²SCAN passed a check against 45 measured lines in semiconductors, with none in an oxide. It found no mode for one. Its harmonic values of the rest were 2.0% off on average and 9% at worst, and its changes between defects in one host were 8% off, with the right sign in 269 of the 270 that were over 3%. HSE06 was about 2% off, and PBEsol and RPBE 3 to 4% too low. Over both H and heavier atoms, 45 isotope shifts were 4.6% off. Most of the measured lines were read in abstracts, reviews and tables, and no mode in a gap of the host's bands was among them.", "known_error": "In 95 defects in oxides, nitrides and other crystals with wide gaps, a cell of about twice this size changed local modes by 0.5% on average and 2.6% at most, but for one that relaxed otherwise. A 2×2×2 k-mesh changed those of about 120 defects by 0.2% on average and 3% at most. Harder PAW files at 950 eV changed 115 defects' modes by 0.5% on average and 7% at most. Moving every atom changed three defects' by at most 0.2%. A mode near a band's edge can count as local in one cell and not in another, and one can be missed if it's weakly localised, above all in a gap, or if it lies mostly on a displaced neighbour. Under 1,000 cm⁻¹ HSE06's values, which come from its forces, are now and then rough. ", "definitions": "A local mode here lies outside the perfect crystal's phonon bands (over 1% above their top, or in a gap and 2.5% clear of them), and has at least 30% of its kinetic energy on the light atoms and their neighbours. The defect's other atoms may have modes of their own, which are given apart, and only where they were calculated and lie over 2% above the bands. The point group is that of the atoms within about 3 Å of the defect, to 0.05 Å. Modes that it makes degenerate are given as one, at their mean, since the cell's shape and its k-points can split them, and can lower the point group too. Wavenumbers are harmonic unless they're called anharmonic, and are for each element's commonest isotope. Whether a mode shows in infrared absorption or Raman scattering isn't calculated. A light atom's force constants and own wavenumbers are with every other atom held, along its three principal axes, and aren't lines of a spectrum. Its quartiles are those of the wavenumbers among which its kinetic energy along that axis is shared once all atoms move. Inside the host's bands these are rough, since they rest mostly on the perfect crystal's force constants, and are no sharp lines. A small v is a vacancy.", "notes": ["The perfect host's force constants were calculated with the PAW file In_d_GW in place of In_d.", "PBEsol has no values, as by our test it relaxed to another structure, or put the unpaired electrons elsewhere."], "structure_in_r²SCAN": {"shape": "One F lies between the sites, with 3 In at 2.13 to 2.56 Å and 4 O at 2.26 to 2.73 Å. Of the host's other atoms, these have drawn apart: O–In from 2.21 to 3.12 Å.", "point_group": "C1", "atoms_Å": {"F#1": "0.000 0.000 0.000", "In#2": "0.622 1.750 -1.048", "In#3": "0.302 -1.353 1.668", "O#4": "1.906 0.039 1.218", "O#5": "-0.852 0.759 -2.196", "O#6": "-1.292 -2.159 0.303", "In#7": "-2.079 -0.862 -1.220", "O#8": "-1.190 0.208 -4.828"}, "largest_force_left_eV/Å": 0.007}, "electrons_in_r²SCAN": {"net_spin_μB": 1, "moments_in_the_atoms'_spheres_μB": {"F#1": 0.09, "O#4": 0.68}, "least_gap_within_one_spin_at_the_k_point_eV": 1.04, "energies_of_other_net_spins_above_it_unrelaxed_eV": {"3 μB": 2.62}}, "top_of_the_host's_phonon_bands_in_r²SCAN": "628 cm⁻¹, from the force constants of a perfect cell of 160 sites. Those lack the long-range field of the longest longitudinal optical waves, which may lie higher, or in a gap. Without that field a gap among the optical bands can also close, and a mode in it then isn't listed.", "local_modes": [{"r²SCAN_wavenumber_cm⁻¹": 671, "degeneracy": 1, "lies": "7% above the host's phonon bands", "motion": "It's mostly a motion of other atoms, with under a tenth of its kinetic energy on F#1.", "shares_of_its_kinetic_energy": {"O#5": 0.63, "O#8": 0.1, "F#1": 0.06}, "moves_for_a_longest_of_1": {"F#1": "0.04 -0.16 0.21", "O#4": "-0.11 -0.09 -0.01", "O#5": "-0.70 0.02 -0.71", "O#6": "0.01 0.05 -0.03", "O#8": "0.06 0.19 0.35"}, "changes_of_bonds_with_those_moves": {"F#1–In#2": 0.25, "F#1–In#3": -0.29, "F#1–O#4": -0.24, "F#1–O#5": 1.13, "F#1–O#6": -0.2}, "isotopes_in_r²SCAN": [{"change": "¹⁸O in place of ¹⁶O at O#5", "wavenumber_cm⁻¹": 650, "shift_cm⁻¹": -21.5}], "by_method_cm⁻¹": {"r²SCAN": 671, "HSE06": 670, "RPBE": 664}, "methods'_range_as_%_of_their_mean": 1.0}, {"r²SCAN_wavenumber_cm⁻¹": 276, "degeneracy": 1, "lies": "in the gap between the host's phonon bands, from 259 to 290 cm⁻¹", "shares_of_its_kinetic_energy": {"F#1": 0.17, "O#4": 0.12, "O#5": 0.09, "In#3": 0.05, "In#2": 0.04, "O#6": 0.04, "In#7": 0.02}, "moves_for_a_longest_of_1": {"F#1": "-0.88 -0.37 -0.29", "In#2": "0.08 0.13 -0.13", "In#3": "0.10 -0.09 0.19", "O#4": "0.17 -0.31 0.88", "O#5": "0.49 0.40 -0.50", "O#6": "-0.25 -0.39 -0.20", "In#7": "-0.10 -0.02 -0.11", "O#8": "-0.05 0.02 -0.11"}, "changes_of_bonds_with_those_moves": {"F#1–In#2": 0.61, "F#1–In#3": 0.33, "F#1–O#4": 1.52, "F#1–O#6": -0.29, "F#1–In#7": -0.84}, "by_method_cm⁻¹": {"r²SCAN": 276, "HSE06": 269, "RPBE": 273}, "methods'_range_as_%_of_their_mean": 2.6}], "light_atoms_in_r²SCAN": [{"atom": "F#1", "neighbours_Å": {"In#2": 2.132, "In#3": 2.169, "O#4": 2.263, "O#5": 2.474, "O#6": 2.534, "In#7": 2.56}, "principal_axes": [{"axis": "0.00 -0.71 0.71", "force_constant_eV/Å²": 16.2, "own_wavenumber_cm⁻¹": 482, "quartiles_cm⁻¹": [410, 470, 530]}, {"axis": "0.80 0.42 0.42", "force_constant_eV/Å²": 5.28, "own_wavenumber_cm⁻¹": 275, "quartiles_cm⁻¹": [140, 250, 320]}, {"axis": "-0.60 0.57 0.57", "force_constant_eV/Å²": 1.97, "own_wavenumber_cm⁻¹": 168, "quartiles_cm⁻¹": [110, 140, 160]}]}], "bonds_by_method_Å": {"mean from F#1 to In#2 and In#3": {"r²SCAN": 2.151, "HSE06": 2.145, "RPBE": 2.17}}, "host_crystal": {"primitive_cell_Å": ["5.0785 5.0785 5.0785", "5.0785 -5.0785 -5.0785", "-5.0785 5.0785 -5.0785"], "supercell_matrices": {"80 sites": [[1, 0, 1], [0, 1, 1], [-1, -1, 0]]}}, "run_times": ["r²SCAN relaxation, force constants and local modes, in VASP, in the small cell (81 atoms): 5,829 s on 16 vCPUs (AMD EPYC).", "HSE06 relaxation and displacements, in VASP, in the small cell (81 atoms): 6,568 s on 32 vCPUs (AMD EPYC).", "PBEsol relaxation and displacements, in VASP, in the small cell (81 atoms): 2,600 s on 16 vCPUs (AMD EPYC).", "RPBE relaxation and displacements, in VASP, in the small cell (81 atoms): 1,479 s on 16 vCPUs (AMD EPYC).", "r²SCAN single point at another spin, in VASP, in the small cell (81 atoms): 409 s on 16 vCPUs (AMD EPYC)."]}